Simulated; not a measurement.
{"series": "Selective deposition: MoO₂Cl₂ [dichlorodioxomolybdenum] on a layer of each inhibitor on amorphous WO₃ with 4.1 OH per nm² (a model of tungsten's native oxide)", "what_changes": "the inhibitor", "about": "These values are gathered from the members' own records, and the series may have further members that aren't given here. A pair of members is compared in the methods that have both. The methods disagree on it if two put it in opposite orders, each by more than any stated margin, and it's otherwise too close to tell if one is within that margin. Signs are counted likewise. A percentage is null where the mean size is within the margin. Agreement between methods doesn't show that they're right.", "quantities": [{"quantity": "the whole precursor's adsorption energy on the full layer, in eV", "methods_and_checks": ["Plane-wave PAW DFT on slabs in the DFT code. Learned potentials proposed the structures, r²SCAN+rVV10 converged them, and any other method is a single point on those. Energies have no zero-point terms. Each member has the fastest of its searched reactions, by transition-state theory at 250 °C and 10 Pa, so the sort can change along the series. A product can fall back until its by-product leaves, or until a further step uses it up, which is assumed to take a second. An H atom that splits off an arriving molecule on a metal is assumed not to return. The layer is one packing in a small periodic cell, on an ideal slab, and a missing molecule repeats in every cell. A real layer has a range of gaps, and boundaries and dirt, and can spread aside to make room. A co-reactant can also change it, as by hydrolysing a silane's remaining ligands. So these numbers don't say whether a real film grows. No barrier in a layer has been checked against a measurement. Forty cases on layers were searched again, from another seed and with twice the effort. In r²SCAN+rVV10, 76 bound states moved by 0.06 eV on average (5% of the binding), and three were lower by 0.2 to 0.9 eV. 126 reactions' tops moved by 0.15 eV (13% of their mean distance from the gas's level): 12 were lower by 0.2 to 1.3 eV, and 14 higher by 0.2 to 1.0. So the fastest rate at 250 °C moved over a hundredfold on 17 of 75 faces. Both searches share their potentials and their rules for sites, and can miss the same path. These are calculated steps on ideal slabs, and no forecast of whether or where a film grows, even where the methods agree. A rule that we built on such steps called 22 of 50 published cases of selective deposition rightly (44%), where always saying “no selectivity” gets 25."], "members": [{"member": "AcOH [acetic acid]", "r²SCAN+rVV10": -0.93, "rev-vdW-DF2": -0.72, "optB88-vdW": -0.99, "HSE06-D3(BJ)": -1.05, "ωB97M-V": -0.94}, {"member": "BuSH [butanethiol]", "r²SCAN+rVV10": -0.8, "rev-vdW-DF2": -0.59, "optB88-vdW": -0.86, "HSE06-D3(BJ)": -0.88}, {"member": "EtOH [ethanol]", "r²SCAN+rVV10": -0.76, "rev-vdW-DF2": -0.61, "optB88-vdW": -0.82, "HSE06-D3(BJ)": -0.89, "ωB97M-V": -0.8}, {"member": "Si(nPr)(OMe)₃ [trimethoxy(propyl)silane]", "r²SCAN+rVV10": -0.73, "rev-vdW-DF2": -0.54, "optB88-vdW": -0.75, "HSE06-D3(BJ)": -0.74, "ωB97M-V": -0.74}, {"member": "SiMe₂(NMe₂)₂ [bis(dimethylamino)dimethylsilane]", "r²SCAN+rVV10": -0.88, "rev-vdW-DF2": -0.72, "optB88-vdW": -0.93, "HSE06-D3(BJ)": -0.91, "ωB97M-V": -0.92}, {"member": "SiMe₃(NMe₂) [(dimethylamino)trimethylsilane]", "r²SCAN+rVV10": -0.43, "rev-vdW-DF2": -0.34, "optB88-vdW": -0.53, "HSE06-D3(BJ)": -0.56, "ωB97M-V": -0.45}, {"member": "hexyne [3-hexyne]", "r²SCAN+rVV10": -0.51, "rev-vdW-DF2": -0.44, "optB88-vdW": -0.66, "HSE06-D3(BJ)": -0.65}]}, {"quantity": "the energy of the fastest reaction's top on the full layer, from the reactants, in eV"}, {"quantity": "the whole precursor's adsorption energy on the layer with one molecule missing, in eV", "methods_and_checks": ["Plane-wave PAW DFT on slabs in the DFT code. Learned potentials proposed the structures, r²SCAN+rVV10 converged them, and any other method is a single point on those. Energies have no zero-point terms. Each member has the fastest of its searched reactions, by transition-state theory at 250 °C and 10 Pa, so the sort can change along the series. A product can fall back until its by-product leaves, or until a further step uses it up, which is assumed to take a second. An H atom that splits off an arriving molecule on a metal is assumed not to return. The layer is one packing in a small periodic cell, on an ideal slab, and a missing molecule repeats in every cell. A real layer has a range of gaps, and boundaries and dirt, and can spread aside to make room. A co-reactant can also change it, as by hydrolysing a silane's remaining ligands. So these numbers don't say whether a real film grows. No barrier in a layer has been checked against a measurement. Forty cases on layers were searched again, from another seed and with twice the effort. In r²SCAN+rVV10, 76 bound states moved by 0.06 eV on average (5% of the binding), and three were lower by 0.2 to 0.9 eV. 126 reactions' tops moved by 0.15 eV (13% of their mean distance from the gas's level): 12 were lower by 0.2 to 1.3 eV, and 14 higher by 0.2 to 1.0. So the fastest rate at 250 °C moved over a hundredfold on 17 of 75 faces. Both searches share their potentials and their rules for sites, and can miss the same path. These are calculated steps on ideal slabs, and no forecast of whether or where a film grows, even where the methods agree. A rule that we built on such steps called 22 of 50 published cases of selective deposition rightly (44%), where always saying “no selectivity” gets 25."], "members": [{"member": "AcOH [acetic acid]", "r²SCAN+rVV10": -0.82, "rev-vdW-DF2": -0.65, "optB88-vdW": -0.84, "HSE06-D3(BJ)": -1.01, "ωB97M-V": -0.85}, {"member": "BuSH [butanethiol]", "r²SCAN+rVV10": -0.89, "rev-vdW-DF2": -0.74, "optB88-vdW": -1.01, "HSE06-D3(BJ)": -1.04, "ωB97M-V": -0.89}, {"member": "EtOH [ethanol]", "r²SCAN+rVV10": -0.76, "rev-vdW-DF2": -0.56, "optB88-vdW": -0.77, "HSE06-D3(BJ)": -0.86, "ωB97M-V": -0.81}, {"member": "Si(nPr)(OMe)₃ [trimethoxy(propyl)silane]", "r²SCAN+rVV10": -0.9, "rev-vdW-DF2": -0.73, "optB88-vdW": -0.92, "HSE06-D3(BJ)": -0.89, "ωB97M-V": -0.65}, {"member": "SiMe₂(NMe₂)₂ [bis(dimethylamino)dimethylsilane]", "r²SCAN+rVV10": -1.43, "rev-vdW-DF2": -1.14, "optB88-vdW": -1.36, "HSE06-D3(BJ)": -1.45, "ωB97M-V": -1.21}, {"member": "SiMe₃(NMe₂) [(dimethylamino)trimethylsilane]", "r²SCAN+rVV10": -0.75, "rev-vdW-DF2": -0.6, "optB88-vdW": -0.82, "HSE06-D3(BJ)": -0.89, "ωB97M-V": -0.81}, {"member": "hexyne [3-hexyne]", "r²SCAN+rVV10": -0.64, "rev-vdW-DF2": -0.45, "optB88-vdW": -0.72, "HSE06-D3(BJ)": -0.76}]}, {"quantity": "the energy of the fastest reaction's top on the layer with one molecule missing, from the reactants, in eV"}]}